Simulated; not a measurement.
{"formula": "FrGdSe2", "space_group": "R-3m", "property": "magnetic ground state among collinear orders", "method": {"name": "r²SCAN+rVV10", "program": "dft", "known_error": "On compounds whose moments are Gd's in our tests, it told rightly whether a magnet has a net moment or is an antiferromagnet in 74 of 88, and gave a net moment to 14 of the 68 antiferromagnets."}, "notes": ["The moments are spins alone, and a site's is that within a sphere whose radius is about 0.4 of its atom's shortest bond.", "The values with spin–orbit coupling rest on a further run, with no atom moved and the spins started along c. All the others leave it out.", "Nearly all the compounds of Fr from which the hull is built are copies of like elements' compounds, so a missing competing phase is likelier than usual.", "The gap in r²SCAN+rVV10 is typically 20 to 30% too narrow, by our tests.", "With spin–orbit coupling a gap in r²SCAN+rVV10 is usually too narrow, so it needn't be nearer the real one than the gap without.", "The nearest spins form triangles, whose three spins can't all be opposed. So a non-collinear order, which this search leaves out, may be lower."], "caution": "Some of these results are doubtful; see the notes after them.", "structure": {"cell": {"a": 4.267, "c": 25.436}, "sites": [["Fr", "3a", 0, 0, 0], ["Gd", "3b", 0, 0, 0.5], ["Se", "6c", 0, 0, 0.228]], "relaxed_in": "r²SCAN+rVV10", "starting_structure": "a guess, made by putting other elements into another crystal's structure, with its cell estimated from like compounds, by learned potentials and a fit to DFT's volumes"}, "values": {"magnetic_order": "antiferromagnetic", "kind_of_order_is_decided_in_this_method": true, "net_moment_μB_per_formula_unit": 0.0, "site_moments_μB": {"Gd": [6.99, -6.99]}, "with_spin_orbit": {"sizes_of_spin_moments_μB": {"Gd": 6.96}}, "without_it_on_the_same_k_points": {"sizes_of_spin_moments_μB": {"Gd": 6.99}}, "list_of_orders": [{"order": "the ground state's order (spins opposed in 2/3 of the Gd–Gd pairs at 4.27 Å, 2/3 at 7.39 Å and 1/3 at 8.83 Å)", "energy_meV_per_magnetic_atom": -1.9}, {"order": "spins opposed in 2/3 of the Gd–Gd pairs at 4.27 Å, 1/3 at 7.39 Å and 1/3 at 8.83 Å", "energy_meV_per_magnetic_atom": -1.8}, {"order": "spins opposed in 2/3 of the Gd–Gd pairs at 4.27 Å, 2/3 at 7.39 Å and 2/3 at 8.83 Å", "energy_meV_per_magnetic_atom": -1.8}, {"order": "spins opposed in none of the Gd–Gd pairs at 4.27 Å, none at 7.39 Å and all at 8.83 Å", "energy_meV_per_magnetic_atom": -0.1}, {"order": "parallel spins", "energy_meV_per_magnetic_atom": 0}]}, "ground_state": {"method": "r²SCAN+rVV10", "program": "dft", "energy_above_hull_meV_per_atom": 0}, "notes_on_the_results": {"notes": ["By their coarse meshes of k-points, the list's energies can be several meV off.", "Spins are opposed in 2/3 of the Gd–Gd pairs at 4.27 Å. The spins form alternating (101) layers, 3.7 Å apart.", "This is the lowest state found from five collinear starts. The list's distances and energies, per Gd, are from rougher runs with fewer k-points, on the structure relaxed from parallel spins. With the full k-points, and relaxed only where that promised a gain, this state lies 1.8 meV per Gd below parallel spins. Relaxing this order promised next to no gain, so its structure is the one to which the parallel start relaxed."]}}